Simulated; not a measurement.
{"formula": "Rb2RhTe3O12", "space_group": "R-3m", "property": "Bader charges", "method": {"name": "r²SCAN, with Bader's analysis of the density", "program": "our DFT code", "known_error": "In our tests on over 100 crystals, our DFT code's and VASP's mean charges of an element differed by 0.01 e in the median, and by about 0.3 e at most, in perchlorates, where our DFT code's match a calculation with all the electrons."}, "notes": ["Sites are numbered by element in the order of the structure's list, and are given only where an element's atoms differ by 0.05 e or more.", "A Bader charge is not an oxidation state: in a salt it's usually smaller, and in an alloy it also counts how the atoms share the space.", "Our own script averages the atoms' charges, and gives any maximum of the density on a bond between two like atoms of a non-metal or metalloid to those atoms.", "The values leave out spin–orbit coupling.", "The remaining notes are on the crystal's structure and ground state.", "The magnetic orders were compared without spin–orbit coupling, which is strong on Rh, and can change which is lowest.", "r²SCAN can choose the wrong magnetic order, or give one to a crystal that really has none."], "caution": "The crystal's structure or ground state is in some doubt; see the notes after the results.", "values": {"mean_charges_e": {"Rb": 0.91, "Rh": 1.76, "Te": 3.46, "O": -1.16}, "charges_of_unlike_sites_e": {"O1": -1.25, "O2": -1.08}, "mean_basin_volumes_Å3": {"Rb": 27.1, "Rh": 10.8, "Te": 8.5, "O": 14.0}}, "structure": {"cell": {"a": 7.223, "c": 17.16}, "sites": [["Rb", "6c", 0, 0, 0.3734], ["Rh", "3a", 0, 0, 0], ["Te", "9d", 0.5, 0, 0.5], ["O", "18h", 0.1309, 0.8691, 0.1902], ["O", "18h", 0.1354, 0.8646, 0.9409]], "relaxed_in": "r²SCAN", "starting_structure": "a guess, made by putting other elements into another crystal's structure, and relaxing or resizing it with learned potentials"}, "ground_state": {"method": "r²SCAN", "program": "our DFT code", "energy_above_hull_meV_per_atom": 0, "magnetic_order": "antiferromagnetic"}, "notes_on_the_results": {"notes": ["The remaining notes are on the crystal's structure and ground state.", "A distortion to a lower symmetry strains the crystal by up to 0.3% and shifts atoms by up to 0.09 Å, which is averaged out in the structure that is given.", "The ground state's band edges weren't searched for again with spin–orbit coupling, so its gap with that may be too wide.", "Without a U, the gap in r²SCAN of a compound with moments on an open d shell can be several times too narrow."]}, "run_times": {"this_property": ["Our DFT code, r²SCAN single point with Bader charges (36 atoms, 75 k-points, spin-polarised): 86 s on 16 vCPUs (Intel Xeon)."]}}